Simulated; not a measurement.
{"formula": "BaAu2Al2", "space_group": "C2/c", "property": "orbital make-up of the electronic states", "method": {"name": "r²SCAN, with Löwdin's projections of the states", "program": "our DFT code", "known_error": "In our tests on 61 crystals, our DFT code and VASP agreed within 0.05 eV on a centre and 1 point on a share nine times in ten, but another choice of orbitals often changes a share by 10 to 60% of itself, and typically moves a centre by 0.1 eV, or by 0.3 for an early metal's d and 0.7 for a metal's p."}, "notes": ["Our DFT code projects the states on free atoms' orbitals, made orthogonal by Löwdin's method, and our own script averages over energy, so counts and shares are approximate.", "A shell's centre is the mean energy of the middle 80% of its filled states, over all its element's atoms, and its marks are the means around their 10% and 90% points. Its count includes its share of the bonds, so a formally empty shell has one too.", "Energies are from the Fermi level, and states are counted down to −12 eV, or −17 for Ba 5p and Al 3p. A shell may have gaps between its marks, so its centre is a mean and needn't be a level. Weight in a distant band can pull a mark far out, and the centre too.", "Densities of states are of both spins, and are converged to about 5%, except beside narrow peaks and in dips. Those at the Fermi level are averaged over about 0.1 eV, so beside a steep edge they take in its tail.", "The rest of the states lies in shells that aren't named, such as most elements' outer s, or in no orbital, as between the atoms. Most metals' empty p shells aren't projected on, so their neighbours' counts and shares take in part of that weight.", "The empty d shell of Ba is projected on for the shares, and not for the counts.", "The d shell of Ba is wide enough to take in part of the neighbours' states, so its weight at the Fermi level can be too high.", "These states are calculated without spin–orbit coupling, which would split Au 5d and Ba 5p."], "caution": "The crystal's structure or ground state is in some doubt; see the notes after the results.", "structure": {"cell": {"a": 11.376, "b": 7.326, "c": 8.068, "beta": 132.38}, "sites": [["Ba", "4e", 0, 0.1089, 0.25], ["Au", "8f", 0.1928, 0.3396, 0.0972], ["Al", "8f", 0.1062, 0.4157, 0.7109]], "relaxed_in": "r²SCAN", "starting_structure": "a guess, made by putting other elements into another crystal's structure, and relaxing or resizing it with learned potentials"}, "values": {"filled_shells": {"Ba 5p": {"electrons_per_atom": 6.0, "centre_eV": -14.03, "lower_mark_eV": -14.2, "upper_mark_eV": -13.9}, "Au 5d": {"electrons_per_atom": 9.6, "centre_eV": -5.27, "lower_mark_eV": -6.5, "upper_mark_eV": -4.4}, "Al 3p": {"electrons_per_atom": 2.6, "centre_eV": -3.03, "lower_mark_eV": -7.2, "upper_mark_eV": -0.4}}, "states_at_the_fermi_level_per_eV_per_atom": 0.36, "mean_states_per_eV_per_atom_in_ranges_from_the_fermi_level": {"−1.5 to 0 eV": 0.42, "−0.3 to 0 eV": 0.37, "0 to 0.3 eV": 0.34, "0 to 1.5 eV": 0.39}, "shares_at_the_fermi_level_percent": {"Al 3p": 45, "Ba 5d": 26, "Au 5d": 7, "the rest": 22}, "states_at_the_fermi_level_per_eV_per_atom_of_its_element": {"Ba 5d": 0.46, "Au 5d": 0.064, "Al 3p": 0.4}}, "ground_state": {"method": "r²SCAN", "program": "our DFT code", "energy_above_hull_meV_per_atom": 0, "magnetic_order": "none"}, "notes_on_the_results": {"notes": ["Within 1.5 eV of the Fermi level the density of states, per eV and atom and averaged over about 0.1 eV, is highest (0.52) at −0.40 eV. It stays above half of that from −1.78 to +1.43 eV, which reaches beyond those 1.5 eV. Within 1.5 eV of the Fermi level it is lowest (0.23) at the upper end of that range.", "The remaining notes are on the crystal's structure and ground state.", "Learned potentials relaxed some other structures of this formula and put them higher, and DFT didn't calculate them, so one may still be lower."]}, "run_times": {"this_property": ["Our DFT code, r²SCAN single point with density of states, 2 runs (10 atoms, 7×7×7 k-mesh, 12×12×12 k-mesh for the density of states): 46 to 51 s each on 16 vCPUs (AMD EPYC).", "Of these, the runs added for the analysis of the shells (methods run: r²SCAN) used 12 vCPU-minutes.", "Of these, the runs added for the analysis of the Fermi level (methods run: r²SCAN) used 14 vCPU-minutes.", "A calculation may also rest on runs that weren't added for it."]}}